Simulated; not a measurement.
{"material": "amorphous La₅₆Si₄₄ oxynitride with 30% N", "family": "silicate, aluminate and oxynitride glasses", "design": {"Al": 0, "Mg": 0, "Sr": 0, "La": 56, "Y": 0, "Sc": 0, "Ta": 0, "Ti": 0, "nitrogen": 30}, "nominal_atomic_percent": {"La": 22.44, "Si": 17.63, "O": 41.95, "N": 17.98}, "method": "One small cell of this glass, which a learned potential quenched from the melt. r²SCAN in the DFT code relaxed the atoms without spin, in a cell whose volume the potential had set, and HSE06 was run on the result. A gap lies between a cell's highest filled and lowest empty levels at Γ, so tail and defect states count. The formation energy is from the elements' crystals and O₂ and N₂ molecules, with no correction. The quench is many orders of magnitude faster than any real melt's, and the glass has no hydrogen or pores, so a deposited film may be denser or lighter. This composition may crystallise, unmix or lose nitrogen when it is really melted.", "check_against_measurements": "None of these values has been checked against measurements.", "atoms_in_the_cell": {"La": 19, "N": 15, "O": 34, "Si": 14}, "shows_crystalline_order": false, "formation_energy_ev_per_atom": -2.785, "r2scan_gap_ev": 3.151, "hse06_gap_ev": 4.015, "relaxation": {"converged": true, "steps": 7, "energy_change_ev": -0.161, "largest_force_left_ev_per_angstrom": 0.049}, "structure_from_the_learned_potential": {"cubic_cell_side_angstrom": 10.7, "positions_angstrom": {"La": [[4.569, 6.289, 8.657], [2.674, 6.758, 1.549], [1.86, 10.226, 3.714], [7.256, 8.64, 7.09], [9.141, 7.488, 2.738], [8.758, 2.675, 10.257], [0.078, 4.24, 2.644], [1.245, 4.249, 8.767], [7.157, 4.442, 2.972], [3.861, 9.967, 10.131], [2.032, 6.55, 5.128], [4.662, 3.102, 0.175], [9.025, 4.505, 6.247], [7.039, 9.755, 0.31], [8.881, 6.241, 9.982], [7.982, 1.124, 4.845], [3.488, 3.207, 3.932], [10.582, 9.901, 10.26], [5.184, 8.868, 4.08]], "N": [[2.935, 8.329, 8.172], [6.08, 10.161, 8.768], [0.795, 0.666, 1.529], [4.929, 8.378, 0.903], [6.228, 4.847, 7.143], [2.382, 1.523, 9.884], [9.16, 10.178, 6.479], [0.026, 8.071, 5.608], [9.984, 10.124, 3.589], [1.951, 2.678, 7.214], [3.661, 0.312, 7.69], [10.103, 1.989, 6.346], [1.177, 10.68, 7.646], [6.662, 3.246, 9.575], [0.139, 7.813, 8.742]], "O": [[7.637, 3.262, 4.913], [9.639, 4.331, 8.778], [4.072, 0.387, 3.314], [2.322, 6.209, 9.679], [2.426, 5.104, 3.261], [4.264, 3.939, 8.727], [3.03, 8.078, 3.383], [2.706, 2.654, 1.674], [6.605, 6.969, 10.024], [8.966, 8.373, 0.418], [9.081, 5.444, 3.893], [5.897, 10.417, 6.043], [5.756, 7.204, 5.808], [2.933, 9.303, 5.644], [9.622, 0.805, 8.831], [9.439, 2.077, 2.964], [0.538, 3.18, 0.306], [0.667, 3.966, 5.064], [1.768, 1.655, 4.698], [1.88, 8.592, 10.641], [5.728, 2.025, 7.301], [6.595, 10.671, 2.925], [8.914, 0.413, 1.024], [8.843, 6.853, 7.356], [0.606, 5.884, 6.977], [5.527, 2.531, 2.638], [6.854, 6.813, 2.084], [0.34, 6.483, 1.897], [8.111, 8.589, 4.718], [8.711, 4.6, 1.044], [3.76, 5.698, 6.432], [5.186, 0.742, 0.821], [5.255, 4.919, 4.417], [4.836, 5.582, 0.735]], "Si": [[2.293, 1.309, 8.146], [5.346, 0.905, 2.446], [5.813, 6.935, 0.81], [9.94, 0.657, 2.325], [10.439, 7.285, 7.153], [10.198, 0.567, 7.294], [1.752, 7.705, 9.219], [5.816, 3.488, 8.114], [9.599, 9.267, 5.1], [5.393, 0.407, 7.491], [5.334, 5.59, 5.893], [1.588, 1.95, 0.675], [0.93, 2.528, 5.825], [2.614, 9.693, 7.172]]}}, "structure_relaxed_by_dft": {"cubic_cell_side_angstrom": 10.7, "positions_angstrom": {"La": [[4.576, 6.344, 8.618], [2.728, 6.78, 1.537], [1.821, 10.241, 3.76], [7.277, 8.652, 7.13], [9.161, 7.512, 2.735], [8.774, 2.659, 10.278], [0.073, 4.253, 2.614], [1.272, 4.225, 8.791], [7.172, 4.45, 2.958], [3.801, 9.997, 10.144], [1.973, 6.487, 5.111], [4.698, 3.112, 0.161], [9.024, 4.5, 6.26], [7.001, 9.69, 0.346], [8.882, 6.22, 9.975], [7.978, 1.141, 4.846], [3.5, 3.208, 3.915], [10.568, 9.905, 10.237], [5.114, 8.907, 4.201]], "N": [[2.937, 8.348, 8.192], [6.085, 10.172, 8.793], [0.793, 0.66, 1.532], [4.849, 8.273, 0.825], [6.23, 4.84, 7.121], [2.341, 1.531, 9.864], [9.143, 10.185, 6.512], [0.032, 8.093, 5.61], [9.985, 10.137, 3.614], [1.942, 2.678, 7.199], [3.668, 0.318, 7.728], [10.097, 1.979, 6.279], [1.188, 10.683, 7.589], [6.661, 3.219, 9.552], [0.145, 7.819, 8.744]], "O": [[7.648, 3.281, 4.916], [9.662, 4.287, 8.781], [4.044, 0.395, 3.288], [2.344, 6.22, 9.684], [2.453, 5.08, 3.212], [4.264, 3.964, 8.724], [2.999, 8.079, 3.405], [2.719, 2.644, 1.658], [6.599, 6.936, 10.007], [8.953, 8.369, 0.364], [9.064, 5.464, 3.891], [5.901, 10.425, 6.072], [5.711, 7.214, 5.907], [2.998, 9.32, 5.653], [9.672, 0.864, 8.817], [9.391, 2.071, 2.908], [0.539, 3.193, 0.336], [0.697, 4.006, 5.063], [1.78, 1.696, 4.674], [1.86, 8.587, 10.65], [5.718, 2.033, 7.289], [6.548, 10.602, 2.927], [8.904, 0.351, 1.027], [8.853, 6.857, 7.358], [0.589, 5.882, 6.983], [5.577, 2.491, 2.672], [6.911, 6.867, 2.027], [0.354, 6.505, 1.949], [8.096, 8.608, 4.752], [8.74, 4.607, 1.042], [3.737, 5.646, 6.384], [5.204, 0.738, 0.826], [5.298, 4.978, 4.379], [4.916, 5.498, 0.82]], "Si": [[2.283, 1.313, 8.127], [5.343, 0.881, 2.447], [5.815, 6.889, 0.801], [9.931, 0.646, 2.315], [10.444, 7.292, 7.155], [10.205, 0.586, 7.277], [1.755, 7.708, 9.226], [5.808, 3.498, 8.109], [9.579, 9.274, 5.129], [5.399, 0.415, 7.518], [5.322, 5.585, 5.881], [1.584, 1.949, 0.676], [0.928, 2.555, 5.807], [2.633, 9.696, 7.176]]}}, "run_times": ["a learned potential's quench at 7 K/ps in LAMMPS, 4 melts to a run, 4 runs (399 to 402 atoms): 3,581 to 3,732 s each on 4 vCPUs (AMD EPYC).", "a learned potential's quench of 6 small cells in LAMMPS (80 atoms): 233 s on 4 vCPUs (AMD EPYC).", "r²SCAN relaxation, 6 runs (80 to 82 atoms): 37 to 78 s each on 16 vCPUs (AMD EPYC, Intel Xeon).", "r²SCAN single point, 6 runs (80 to 82 atoms): 9 to 21 s each on 16 vCPUs (AMD EPYC).", "HSE06 single point, 6 runs (80 to 82 atoms): 62 to 245 s each on 16 vCPUs (AMD EPYC, Intel Xeon)."]}